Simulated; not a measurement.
{"series": "Ordered monolayers: R = biphenyl-4-yl; bare Ni(111); 3.21 molecules per nm²", "what_changes": "the head", "about": "These values are gathered from the members' own records, and the series may have further members that aren't given here. A pair of members is compared in the methods that have both. The methods disagree on it if two put it in opposite orders, each by more than any stated margin, and it's otherwise too close to tell if one is within that margin. Signs are counted likewise. A percentage is null where the mean size is within the margin. Agreement between methods doesn't show that they're right.", "quantities": [{"quantity": "the energy of the equation, per molecule, in eV", "methods_and_checks": ["Plane-wave PAW DFT in VASP 6.6.1, at 0 K with no vibrations. rev-vdW-DF2 relaxed the structures, and r²SCAN+rVV10, optB88-vdW and BEEF-vdW are single points on those. These calculations missed our marks against measured monolayers, as their changes of work function are off by 69 to 87%, mostly too negative, and their energies are unchecked. A second, harder search of 55 random layers found a packing over 0.1 eV lower for 3 of them, by up to 0.3 eV (16%). It moved their changes of work function, which depend strongly on the packing, by about 0.14 eV (12%) on average, and by up to 1.6 eV."], "members": [{"member": "R–COOH → RCOO* + ½ H₂", "rev-vdW-DF2": -1.39, "r²SCAN+rVV10": -1.71, "optB88-vdW": -1.75, "BEEF-vdW": -1.07}, {"member": "R–PO(OH)₂ → RPO₃H* + ½ H₂", "rev-vdW-DF2": -2.1, "r²SCAN+rVV10": -2.53, "optB88-vdW": -2.48, "BEEF-vdW": -1.52}, {"member": "R–SH → RS* + ½ H₂", "rev-vdW-DF2": -2.41, "r²SCAN+rVV10": -2.53, "optB88-vdW": -2.59, "BEEF-vdW": -1.71}], "agreement": {"margin": 0.1, "all methods": {"on_each_member's_sign": {"agree": 3, "disagree": 0}, "on_each_pair's_order": {"agree": 2, "disagree": 0, "too_close_to_tell": 1}}, "r²SCAN+rVV10 against rev-vdW-DF2": {"on_each_member's_sign": {"agree": 3, "disagree": 0}, "on_each_pair's_order": {"agree": 2, "disagree": 0, "too_close_to_tell": 1}, "mean_difference": -0.29, "mean_absolute_difference_as_percent_of_the_mean_size": 14.7, "mean_absolute_difference_in_changes_between_members_as_percent_of_their_mean_size": 30.4}, "optB88-vdW against rev-vdW-DF2": {"on_each_member's_sign": {"agree": 3, "disagree": 0}, "on_each_pair's_order": {"agree": 3, "disagree": 0}, "mean_difference": -0.307, "mean_absolute_difference_as_percent_of_the_mean_size": 15.6, "mean_absolute_difference_in_changes_between_members_as_percent_of_their_mean_size": 19.6}, "BEEF-vdW against rev-vdW-DF2": {"on_each_member's_sign": {"agree": 3, "disagree": 0}, "on_each_pair's_order": {"agree": 3, "disagree": 0}, "mean_difference": 0.533, "mean_absolute_difference_as_percent_of_the_mean_size": 27.1, "mean_absolute_difference_in_changes_between_members_as_percent_of_their_mean_size": 37.3}}}, {"quantity": "the change of work function, in eV", "methods_and_checks": ["Plane-wave PAW DFT in VASP 6.6.1, at 0 K with no vibrations. rev-vdW-DF2 relaxed the structures, and r²SCAN+rVV10, optB88-vdW and BEEF-vdW are single points on those. These calculations missed our marks against measured monolayers, as their changes of work function are off by 69 to 87%, mostly too negative, and their energies are unchecked. A second, harder search of 55 random layers found a packing over 0.1 eV lower for 3 of them, by up to 0.3 eV (16%). It moved their changes of work function, which depend strongly on the packing, by about 0.14 eV (12%) on average, and by up to 1.6 eV."], "members": [{"member": "R–COOH → RCOO* + ½ H₂", "rev-vdW-DF2": -1.28, "r²SCAN+rVV10": -1.23, "optB88-vdW": -1.24, "BEEF-vdW": -1.12}, {"member": "R–PO(OH)₂ → RPO₃H* + ½ H₂", "rev-vdW-DF2": -1.22, "r²SCAN+rVV10": -1.16, "optB88-vdW": -1.18, "BEEF-vdW": -1.07}, {"member": "R–SH → RS* + ½ H₂", "rev-vdW-DF2": -1.41, "r²SCAN+rVV10": -1.28, "optB88-vdW": -1.39, "BEEF-vdW": -1.23}], "agreement": {"margin": 0.3, "all methods": {"on_each_member's_sign": {"agree": 3, "disagree": 0}, "on_each_pair's_order": {"agree": 0, "disagree": 0, "too_close_to_tell": 3}}, "r²SCAN+rVV10 against rev-vdW-DF2": {"on_each_member's_sign": {"agree": 3, "disagree": 0}, "on_each_pair's_order": {"agree": 0, "disagree": 0, "too_close_to_tell": 3}, "mean_difference": 0.08, "mean_absolute_difference_as_percent_of_the_mean_size": 6.1, "mean_absolute_difference_in_changes_between_members_as_percent_of_their_mean_size": null}, "optB88-vdW against rev-vdW-DF2": {"on_each_member's_sign": {"agree": 3, "disagree": 0}, "on_each_pair's_order": {"agree": 0, "disagree": 0, "too_close_to_tell": 3}, "mean_difference": 0.0333, "mean_absolute_difference_as_percent_of_the_mean_size": 2.6, "mean_absolute_difference_in_changes_between_members_as_percent_of_their_mean_size": null}, "BEEF-vdW against rev-vdW-DF2": {"on_each_member's_sign": {"agree": 3, "disagree": 0}, "on_each_pair's_order": {"agree": 0, "disagree": 0, "too_close_to_tell": 3}, "mean_difference": 0.163, "mean_absolute_difference_as_percent_of_the_mean_size": 12.5, "mean_absolute_difference_in_changes_between_members_as_percent_of_their_mean_size": null}}}]}